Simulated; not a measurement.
{"reaction": "CuCl + H2 → CuH2Cl", "what": "Oxidative addition in the gas: the metal inserts into the H–H bond of H2.", "about": "One reaction of two uncharged molecules in the gas. The first is a precursor for atomic layer or chemical vapour deposition, a fragment of one or the product of its earlier exchanges, and the other a co-reactant, etchant, by-product or radical that it may meet. Such reactions run where doses overlap, and are only analogues of those on a surface. The reaction was listed by rule, so the same pair may react faster in another way, and its molecules may never have been made. Each is taken as a monomer, though some, such as BH3 and many of Al's, dimerise. Formulas show which atoms are joined, and no multiple bonds.", "method": {"program": "PySCF 2.15.1, in Gaussian basis sets with density fitting. Elements beyond Kr have scalar-relativistic core potentials, and lighter ones no relativity.", "search": "The learned potential OrbMol-v2 searched each molecule's shapes, conformers and spins. It sought the path from random guesses with the bonds half made, and by drawing the free molecules together, and followed each saddle down on both sides. Isomers of one complex are taken to interconvert freely.", "structures": "The lowest few forms of each molecule and the lowest path's saddles were relaxed in ωB97X-D3(BJ), in def2-TZVP with def2-SVP on C and H. So were that path's intermediates, and the reactants' complex and the deepest one where the potential binds them by over 34 kJ/mol, in one whole spin. That functional also gave the harmonic vibrations (by finite differences), the dipoles, the Mayer bond orders and the Hirshfeld charges, whose free atoms are spherical, spin-restricted Hartree–Fock ones.", "energies": "Single points on those structures in def2-TZVPD, with no counterpoise correction. ωB97M-V is the main method, and each molecule has the spin that is lowest in it. Open shells are unrestricted, and so is a singlet saddle, pair's complex or molecule with a partly filled d shell, where ωB97X-D3(BJ) finds that lower. Those states were tested for stability only in that functional, from which the others start. The d⁰ molecules of Cr, Ru and Os were tested too, unless a doubt says otherwise, but are taken as open shells only where all four functionals prefer that by 8 kJ/mol or more, since exact exchange favours it. Other singlet molecules are restricted and untested. r²SCAN has no exact exchange, and usually puts barriers too low. Spin–orbit coupling is left out, but for the levels of free O, OH and halogen atoms, which are from separate first-order PBE0 runs in our DFT code.", "CCSD(T)": "On restricted Hartree–Fock orbitals with a frozen core, in def2-TZVPP, plus MP2's change on going to def2-QZVPP. It isn't extrapolated to a complete basis. Transition metals' outer s and p shells, and the d shells of Ga to Br and In to I, are correlated in these valence bases with no counterpoise correction, which overbinds their saddles and complexes (by up to 26 kJ/mol, or 39%, in a few tests in MP2).", "thermal_terms": "Ideal gases at 1 bar, of rigid rotors with unscaled harmonic vibrations, each in one conformer. The entropy of modes under about 100 cm⁻¹ is damped by Grimme's formula. All the methods share these terms.", "rates": "Transition-state theory from the free reactants over each saddle, with Eckart's tunnelling. That is in series with their meeting, as hard spheres 5 Å across, and with the products' parting, by detailed balance with such a meeting (or for a single product, with its falling apart at kT/h). They're forward rates, in the limit of high pressure, with any complex in a steady state. An error of 10 kJ/mol changes one eightfold at 300 °C. The shared entropies' error can be tenfold too, and isn't in the spread."}, "known_errors": ["Against measurements on small molecules, ωB97M-V missed three of our five marks. Its reaction enthalpies are off by 7 kJ/mol on average (8%) in 27 cases with no transition metal, which passed, and by 20 (24%) in 14 with one, which missed. Its 16 rates of abstraction are off threefold on average, which passed. Its 12 other rates are off twentyfold, and their changes between like cases by 106%, which missed. The worst are its only two of transition metals: Ti(NMe2)4 with NH3 is ten million times too slow, for no known reason, and Fe(CO)4 with H2, which changes spin, 20,000 times too fast. Its 20 activation energies are off by 7 kJ/mol (42%), which missed. In that order CCSD(T), which lacks that Ti case, is off by 6%, 16%, elevenfold, eightfold and 21%. Four more cases have no calculated rate. Nearly all the rates are of silanes and germanes, and none is of Mo, W, Ru, Rh or Ir, nor of an exchange between centres, a silylation, an addition to an oxo or a transfer of O.", "In 47 random cases with a rate, most of them small, a separate search from other random starts gave one over ten times higher in 1 (2%), by 300,000 times, and over ten times lower in 2.", "DFT refines only the potential's lowest saddle for a stage, unless that fails. "], "caution": "Some of these results are doubtful; see the notes after them.", "molecules": {"CuCl": {"spin": "singlet", "charges_e": ["Cu +0.42"], "dipole_D": 5.57, "symmetry_number": 1}, "H2": {"spin": "singlet", "reacting_bonds": ["H–H 0.76 Å, order 1.00"], "dipole_D": 0.0, "symmetry_number": 2}, "CuH2Cl": {"spin": "triplet", "reacting_bonds": ["Cu–H 1.57 Å, order 0.67"], "charges_e": ["Cu +0.44"], "dipole_D": 2.76, "symmetry_number": 2}}, "the_parted_bond_in_the_product": "H–H 2.93 Å, order 0.00", "reaction_enthalpy_at_298_K_kJ_mol": {"ωB97M-V": 266.5, "PW6B95-D3(BJ)": 252.5, "PBE0-D3(BJ)": 234.1, "r²SCAN-D4": 180.1, "CCSD(T)": 267.7, "range": "87.6 kJ/mol, 36% of their mean size", "signs": "agree"}, "of_which_zero_point_kJ_mol": -3.7, "reaction_entropy_at_298_K_J_mol_K": -77.3, "ωB97M-V_reaction_free_energy_at_1_bar_kJ_mol": {"100 °C": 295.8, "200 °C": 304.1, "300 °C": 312.5, "400 °C": 320.9}, "paths": [{"whole_spin": "singlet", "tries": 240, "path": "None was found, which doesn't show that the reaction is slow."}, {"whole_spin": "triplet", "tries": 192, "path": "The lowest found. A lower one may exist.", "stages": [{"saddle_between": "the reactants' complex and the product, by descents in DFT", "imaginary_mode_cm-1": "1332i", "enthalpy_over_the_free_reactants_at_298_K_kJ_mol": {"ωB97M-V": 334.2, "PW6B95-D3(BJ)": 319.3, "PBE0-D3(BJ)": 295.0, "r²SCAN-D4": 251.2, "CCSD(T)": 328.9, "range": "83.0 kJ/mol, 27% of their mean size", "signs": "agree"}, "of_which_zero_point_kJ_mol": -8.3, "entropy_at_298_K_J_mol_K": -80.8, "parting": ["H–H 1.30 Å, order 0.12"], "forming": ["Cu–H 1.93 Å, order 0.31", "Cu–H 1.53 Å, order 0.82"], "charge_on_the_first_reactants_atoms_e": 0.16, "spin_on_them": 1.3, "structure_Å": "Cu 0.00 0.00 0.00; Cl 1.95 0.72 -0.13; H -0.04 -0.08 1.93; H -0.98 -0.40 1.10"}]}], "rates": {"whole_spin": "triplet", "caution": "The singlet path has no rate, and may lie lower, so the real rate may be far higher than the one given.", "°C": [100, 200, 300, 400], "log10_rate_constant_cm3_per_molecule_and_s": {"ωB97M-V": [-56.8, -47.0, -40.5, -35.9], "PW6B95-D3(BJ)": [-54.7, -45.3, -39.2, -34.8], "PBE0-D3(BJ)": [-51.4, -42.7, -37.0, -32.9], "r²SCAN-D4": [-45.2, -37.8, -33.0, -29.5], "CCSD(T)": [-56.1, -46.4, -40.0, -35.5], "range": [11.6, 9.2, 7.5, 6.4]}, "ωB97M-V_log10_chance_per_collision": [-48.0, -38.3, -31.8, -27.3], "ωB97M-V_limited_at_300_°C_by": "a saddle", "ωB97M-V_tunnelling_factor_at_the_highest_saddle": [3.8, 2.1, 1.7, 1.4]}, "doubts": ["A single product has to lose its energy in collisions, so at a reactor's low pressure the rate can be far lower, or the product may fall apart in another way.", "The singlet path has no rate, and may lie lower, so the real rate may be far higher than the one given.", "Some of these results are doubtful; see the notes after them."], "notes_on_the_results": {"caution": ["No singlet minimum was found for CuH2Cl. In ωB97X-D3(BJ) every such start rearranged, the best to a form at least 343 kJ/mol lower, in which a new H–H bond has formed. So the values below are for a high-lying triplet, and not for what the pair would really form."], "doubts": ["CCSD(T) is unsure for CuH2Cl, whose T1 diagnostic is 0.082.", "In ωB97X-D3(BJ) CuH2Cl has a singlet form at least 343 kJ/mol lower, in which a new H–H bond has formed, so it may not last.", "CCSD(T) is unsure for the triplet saddle, whose T1 diagnostic is 0.057.", "The rate is the triplet path's, which the reactants in their lowest spins can reach only by a change of spin. That crossing wasn't calculated, and can make it far slower.", "The product's values are for its lowest isomer, whose new ligands are 138° apart. The path may end in a higher isomer that has them side by side, and no way between the two was sought."]}, "run_times": ["search over shapes, conformers and spins, with the learned potential OrbMol-v2, 3 runs (2 to 4 atoms): 8 to 18 s each on 4 vCPUs (AMD EPYC, Intel Xeon).", "ωB97X-D3(BJ) relaxations and vibrations, and single points in four functionals, in PySCF, 2 runs (2 to 4 atoms): 22 to 155 s each on 16 vCPUs (AMD EPYC, Intel Xeon).", "ωB97X-D3(BJ) relaxations and vibrations, and single points in four functionals, in PySCF (2 atoms): 8 s on 4 vCPUs (AMD EPYC).", "search for a reaction's path, with the learned potential OrbMol-v2, 4 runs (4 atoms): 59 to 137 s each on 16 vCPUs (AMD EPYC, Intel Xeon).", "ωB97X-D3(BJ) saddle search and vibrations, and single points in four functionals, in PySCF, 2 runs (4 atoms): 426 to 439 s each on 4 vCPUs (AMD EPYC).", "CCSD(T) in a triple-zeta basis, and MP2 in that and a quadruple-zeta one, in PySCF, 4 runs (2 to 4 atoms): 4 to 452 s each on 4 vCPUs (AMD EPYC)."]}